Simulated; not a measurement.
{"material": "Fm-3m Cs₂TeCl₆(111) on P6₃/mmc MoTe₂(0001)", "family": "junctions of semiconductors and insulators", "design": {"substrate": "MoTe2", "film": "Cs2TeCl6", "fit": 1}, "method": "One abrupt interface between two stoichiometric slabs in vacuum, at 0 K, with the film strained to the substrate. Indices are on the axes of each space group's standard setting. Each crystal was relaxed beforehand in r²SCAN+rVV10 in VASP. The learned potential PET-MAD ranked its faces and endings, and with D3 chose the arrangement, and but for magnetic metals and some other magnets set the film's thinning and inner displacements and each slab's far face, which DFT holds as they are. r²SCAN+rVV10 in our DFT code (PAW, 480 eV, dipole correction) relaxed up to 6 Å on each side of the interface, and the same atoms of each slab alone, for up to three pairs of endings. The values are those of the pair with the highest work of separation less the cost of its two cuts, which is the potential's less what the bare slabs gain in DFT. Band edges are those of the unstrained bulk crystals in HSE06, plus any spin–orbit shift from r²SCAN in VASP, lined up by the atoms' potentials in each slab's middle, and followed to the interface along any field there.", "check_against_measurements": {"summary": "The valence offsets were compared with published measurements on 103 pairs, whatever face was measured, and the conduction offsets on 40, many of them derived from measured gaps. They were 0.91 and 0.93 eV off (root mean square). Half of the valence offsets were within 0.38 eV, but 19 missed by over 1 eV, and the worst by 3.9 eV. Sorted afterwards, those with a face that is said to be made neutral by a partly filled plane, or with a warning of a field, did no better than predicting no change, and those with a gap of over 6 eV were about 1.2 eV off. The work and the dipole are unchecked. About a fifth of the library was added after this comparison: most of its magnets, ordered alloys and semimetals, every crystal of over 24 atoms, and those with Pr, Nd or a noble gas.", "properties": {"valence offset": {"bar": "missed, with a mean error in a change of 0.92 eV, against a bar of 0.35 and 1.76 for predicting no change", "least_change_taken_as_resolved": "0.95 eV"}, "conduction offset": {"bar": "missed, with a mean error in a change of 0.70 eV, against a bar of 0.35 and 1.42 for predicting no change", "least_change_taken_as_resolved": "0.95 eV"}}}, "known_limit": "Our DFT code often warns that a k-mesh, which is shifted off Γ, lacks the crystal's symmetry. For 107 bulk crystals with that warning, the HSE06 gaps were within 0.1 eV of VASP's. Its effect on the slabs is untested.", "warnings": ["Nothing tests how far the two crystals would react in time, or whether this interface could be grown. Other faces, endings or oxygen contents can give very different values."], "substrate": {"formula": "MoTe2", "space_group": "P6_3/mmc", "lattice_lengths_A": [3.546, 3.546, 14.239], "face": "(0001)", "cells_in_the_ending": 1, "outer_planes_before_relaxing": "Te, Mo at 1.8 Å", "on_the_relaxed_bare_face": "each element's outermost atom lies at a depth of 0.0 Å for Te and 1.8 Å for Mo", "hse06_gap_eV": 1.21, "r2scan_rvv10_gap_without_spin_orbit_coupling_eV": 0.9, "spin_orbit_coupling_included": true, "bare_ionisation_energy_eV": 5.14, "bare_electron_affinity_eV": 3.93}, "film": {"formula": "Cs2TeCl6", "space_group": "Fm-3m", "lattice_lengths_A": [10.383, 10.383, 10.383], "face": "(111)", "cells_in_the_ending": 1, "outer_planes_before_relaxing": "CsCl₃, Te at 1.5 Å, CsCl₃ at 3.0 Å", "on_the_relaxed_bare_face": "each element's outermost atom lies at a depth of 0.0 Å for Cl, 0.0 Å for Cs and 1.5 Å for Te", "note": "The lattice lengths are the unstrained crystal's, and the bare levels the strained film's.", "hse06_gap_eV": 3.19, "r2scan_rvv10_gap_without_spin_orbit_coupling_eV": 2.78, "spin_orbit_coupling_included": true, "bare_ionisation_energy_eV": 6.37, "bare_electron_affinity_eV": 3.18}, "fit": "1 cell of Cs₂TeCl₆(111) on 4 of MoTe₂(0001), with [01-1] along [11-20], in 43.6 Å² and 84 atoms; the film is strained by −3.4% and −3.4% in the plane and +1.9% along its normal", "values": {"valence_offset_eV": -1.49, "conduction_offset_eV": 0.49, "work_of_separation_J_per_m2": 0.28, "shortest_distance_across_A": 3.91, "interface_dipole_eV": -0.26, "alignment": "straddling (type I), with the lower conduction edge in MoTe₂ and the higher valence edge in MoTe₂"}, "standard_errors": {}, "definitions": {"valence_offset_eV": "The film's valence edge less the substrate's.", "conduction_offset_eV": "The film's conduction edge less the substrate's.", "work_of_separation_J_per_m2": "The energy to part the interface into two relaxed slabs, with the film still strained.", "shortest_distance_across_A": "The shortest distance between an atom of the substrate and one of the film.", "interface_dipole_eV": "How far joining raises the film's levels against the substrate's, from where a common vacuum level puts them."}, "search": ["the learned potential PET-MAD, with D3's dispersion, relaxed 32 placings, and has a work of separation of 0.30 J/m² for this one", "MoTe₂ ends, before relaxing and in one cell of its face, in Te, Mo at 1.8 Å", "Cs₂TeCl₆ ends, before relaxing and in one cell of its face, in CsCl₃, Te at 1.5 Å, CsCl₃ at 3.0 Å"], "other_endings": [], "bonding": "shortest distance across 3.91 Å (Cl–Te, the film's atom first); contacts within 1.17 times their covalent radii and 0.7 Å of both atoms' shortest: Cs–Te 6.9 per nm² at 4.02–4.05 Å", "structure": {"cell_A": [[7.092, 0.0, 0.0], [-3.546, 6.142, 0.0], [0.0, 0.0, 64.0]], "symbols": "Te Mo Te Te Mo Te Te Mo Te Te Mo Te Te Mo Te Te Mo Te Te Mo Te Te Mo Te Te Mo Te Te Mo Te Te Mo Te Te Mo Te Te Mo Te Te Mo Te Te Mo Te Te Mo Te Cs Cl Cl Cl Te Cl Cl Cl Cs Cs Cl Cl Cl Te Cl Cl Cl Cs Cs Cl Cl Cl Te Cl Cl Cl Cs Cs Cl Cl Cl Te Cl Cl Cl Cs", "substrate_atoms": 48, "positions_from_the_learned_potential_A": [[1.77, 1.02, 7.22], [-0.01, 2.05, 9.01], [1.77, 1.02, 10.81], [0.0, 2.05, 14.28], [1.77, 1.02, 16.08], [0.0, 2.05, 17.87], [1.77, 1.02, 21.4], [0.0, 2.05, 23.2], [1.77, 1.02, 24.99], [0.03, 2.06, 28.47], [1.8, 1.04, 30.27], [0.04, 2.06, 32.07], [-0.0, 4.09, 7.22], [-1.78, 5.12, 9.01], [-0.01, 4.09, 10.81], [-1.77, 5.12, 14.28], [0.0, 4.09, 16.08], [-1.77, 5.12, 17.87], [0.0, 4.09, 21.4], [-1.77, 5.12, 23.2], [0.0, 4.09, 24.99], [-1.73, 5.13, 28.47], [0.04, 4.1, 30.27], [-1.74, 5.14, 32.06], [5.31, 1.02, 7.22], [3.54, 2.05, 9.01], [5.31, 1.02, 10.81], [3.55, 2.05, 14.28], [5.32, 1.02, 16.08], [3.55, 2.05, 17.87], [5.32, 1.02, 21.4], [3.55, 2.05, 23.2], [5.32, 1.02, 24.99], [3.58, 2.06, 28.47], [5.36, 1.04, 30.27], [3.58, 2.06, 32.06], [3.54, 4.09, 7.22], [1.77, 5.12, 9.01], [3.54, 4.09, 10.81], [1.77, 5.12, 14.28], [3.55, 4.09, 16.08], [1.77, 5.12, 17.87], [3.55, 4.09, 21.4], [1.77, 5.12, 23.2], [3.55, 4.09, 24.99], [1.81, 5.14, 28.48], [3.58, 4.11, 30.26], [1.81, 5.13, 32.06], [0.09, 2.09, 56.77], [3.64, 2.11, 56.77], [-1.71, 5.14, 56.76], [1.88, 5.13, 56.78], [3.64, 0.04, 55.3], [0.09, 4.12, 53.78], [5.42, 1.06, 53.78], [1.86, 1.06, 53.79], [3.64, 4.13, 53.66], [3.64, 0.03, 50.71], [0.12, 0.05, 50.64], [1.84, 3.12, 50.63], [-1.68, 3.07, 50.64], [3.64, 4.13, 49.15], [3.61, 2.06, 47.66], [-1.65, 5.14, 47.65], [1.87, 5.19, 47.66], [0.09, 2.08, 47.59], [3.64, 4.13, 44.59], [0.12, 4.14, 44.53], [5.38, 1.07, 44.52], [1.87, 1.02, 44.53], [0.09, 2.08, 43.04], [0.06, 0.01, 41.55], [1.9, 3.09, 41.54], [-1.68, 3.14, 41.55], [3.64, 0.03, 41.48], [0.08, 2.08, 38.55], [3.63, 2.07, 38.4], [-1.69, 5.15, 38.4], [1.85, 5.14, 38.39], [3.62, 0.03, 36.88], [0.06, 4.09, 35.4], [5.42, 1.07, 35.39], [1.81, 1.07, 35.41], [3.61, 4.13, 35.53]], "relaxed_positions_A": [[1.77, 1.02, 7.22], [-0.01, 2.05, 9.01], [1.77, 1.02, 10.81], [0.0, 2.05, 14.28], [1.77, 1.02, 16.08], [0.0, 2.05, 17.87], [1.77, 1.02, 21.4], [0.0, 2.05, 23.2], [1.77, 1.02, 24.99], [0.03, 2.06, 28.47], [1.8, 1.04, 30.27], [0.03, 2.06, 32.07], [-0.0, 4.09, 7.22], [-1.78, 5.12, 9.01], [-0.01, 4.09, 10.81], [-1.77, 5.12, 14.28], [0.0, 4.09, 16.08], [-1.77, 5.12, 17.87], [0.0, 4.09, 21.4], [-1.77, 5.12, 23.2], [0.0, 4.09, 24.99], [-1.74, 5.13, 28.47], [0.03, 4.1, 30.27], [-1.74, 5.13, 32.05], [5.31, 1.02, 7.22], [3.54, 2.05, 9.01], [5.31, 1.02, 10.81], [3.55, 2.05, 14.28], [5.32, 1.02, 16.08], [3.55, 2.05, 17.87], [5.32, 1.02, 21.4], [3.55, 2.05, 23.2], [5.32, 1.02, 24.99], [3.57, 2.06, 28.47], [5.35, 1.04, 30.27], [3.57, 2.06, 32.05], [3.54, 4.09, 7.22], [1.77, 5.12, 9.01], [3.54, 4.09, 10.81], [1.77, 5.12, 14.28], [3.55, 4.09, 16.08], [1.77, 5.12, 17.87], [3.55, 4.09, 21.4], [1.77, 5.12, 23.2], [3.55, 4.09, 24.99], [1.8, 5.13, 28.47], [3.57, 4.11, 30.26], [1.8, 5.13, 32.05], [0.08, 2.08, 56.76], [3.62, 2.11, 56.76], [-1.73, 5.13, 56.75], [1.87, 5.13, 56.77], [3.62, 0.03, 55.3], [0.07, 4.11, 53.78], [5.4, 1.05, 53.77], [1.84, 1.06, 53.78], [3.62, 4.13, 53.65], [3.62, 0.03, 50.7], [0.1, 0.04, 50.63], [1.82, 3.11, 50.63], [-1.7, 3.06, 50.63], [3.62, 4.12, 49.14], [3.59, 2.06, 47.65], [-1.67, 5.13, 47.65], [1.85, 5.18, 47.65], [0.08, 2.08, 47.58], [3.62, 4.12, 44.59], [0.1, 4.14, 44.52], [5.37, 1.07, 44.51], [1.85, 1.02, 44.52], [0.08, 2.07, 43.03], [0.05, 0.01, 41.54], [1.88, 3.08, 41.54], [-1.7, 3.14, 41.54], [3.62, 0.03, 41.47], [0.07, 2.07, 38.52], [3.62, 2.08, 38.43], [-1.71, 5.14, 38.43], [1.84, 5.14, 38.42], [3.61, 0.03, 36.9], [0.06, 4.08, 35.45], [5.41, 1.07, 35.45], [1.8, 1.07, 35.45], [3.61, 4.12, 35.53]], "largest_force_eV_per_A": 0.014}, "run_times": ["structure search with the learned potential PET-MAD and D3 (84 atoms): 108 s on 16 vCPUs (AMD EPYC).", "r²SCAN+rVV10 potentials and edges of a bulk crystal in our DFT code, 2 runs (6 to 9 atoms): 4 to 7 s each on 16 vCPUs (AMD EPYC).", "HSE06 band edges of a bulk crystal in our DFT code, 2 runs (6 to 9 atoms): 10 to 31 s each on 16 vCPUs (AMD EPYC, Intel Xeon).", "r²SCAN+rVV10 relaxation of a slab in our DFT code, 3 runs (36 to 84 atoms): 33 to 385 s each on 16 vCPUs (AMD EPYC, Intel Xeon).", "r²SCAN+rVV10 single point of a slab in our DFT code, 3 runs (36 to 84 atoms): 19 to 138 s each on 16 vCPUs (AMD EPYC)."]}